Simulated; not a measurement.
{"material": "a (111) superlattice of perovskite SrTiO₃ and CaHfO₃, with 3 and 1 planes of cations in turn, stress-free", "wanted": "its energy against competing phases", "series": ["a (111) superlattice of perovskite SrTiO₃ and another oxide, with 3 and 1 planes of cations in turn, stress-free: that oxide changes", "a (111) superlattice of perovskite SrTiO₃ and CaHfO₃, stress-free: the number of planes of each changes"], "method": "Plane-wave PAW DFT in VASP 6.6.1 (a patched build, r10), at 0 K and without spin, in a neutral periodic cell, Sr₆Ca₂Ti₆Hf₂O₂₄. It has a cutoff of 600 eV, mostly the GW potentials, a correction for Pulay stress, and 8 k-points, moved a quarter of a step off Γ. The learned potential PET-MAD searched for distortions from 34 shaken starts, and PBEsol relaxed its lowest 2 minima and went on from the lowest. Each functional relaxed the atoms and the lattice itself, and went on downhill wherever a vibration at Γ was unstable, alone or with a strain, whose stiffness was taken from the learned potential. So only distortions with this cell's period were tried. Each other phase has its own search and relaxations, in a cell and on a k-mesh of its own. HSE06's energies are for the r²SCAN+rVV10 structures, as PBEsol's on a fine k-mesh plus the hybrid's change from it on a coarse one.", "definitions": "A formula unit is that of the undoped host, SrTiO₃, with its share of any added or missing atoms. Energies have no zero-point or thermal part, and no surfaces. A cell's framework is the bonds of the cations on Ti's sites, up to 1.3 times each one's mean length. The cell counts as its phase while it keeps most of the ideal framework's bonds, gains few others, and keeps roughly its shape, so it may be tilted, distorted, or rebuilt around a dopant. Coordinations are Hoppe's effective ones. Other compounds of these elements, which weren't tried, may lie lower.", "known_errors": ["These energies have no check against measurements for such oxides.", "No superlattice has a check against measurements.", "In four cases, finer k-meshes moved these energies by up to 1.5 meV per formula unit (6% of that difference), and HSE06's by up to 4 meV (1% of that one).", "The learned potential slightly favours polar forms. Of the first 135 cells that were searched again from another seed, two ended lower, by 1 and 4 meV per formula unit. "], "a_formula_unit_could_split_into": {"perovskite SrTiO₃": 0.75, "perovskite CaHfO₃": 0.25}, "its energy over the compounds into which it could split, in meV per formula unit": {"r²SCAN+rVV10": 102.6, "PBEsol": 90.7, "LDA": 103.5, "HSE06": 93.7, "methods_agree_on_the_sign": "yes"}, "each_phase_in_r²SCAN+rVV10": {"perovskite": {"space_group": "R3", "a_b_c_A": [3.93, 3.93, 3.93], "volume_per_formula_unit_A3": 60.69, "mean_bond_A_and_coordination": {"Sr": [2.717, 10.5], "Ca": [2.457, 6.3], "Ti": [1.953, 5.8], "Hf": [2.057, 6.0]}, "framework's_bonds": {"ideal": 48, "lost": 0, "new": 0}, "largest_shift_from_an_ideal_site_A": 0.42, "HSE06_gap_eV": 4.14}, "perovskite SrTiO₃": {"space_group": "Cc", "a_b_c_A": [3.899, 3.899, 3.894], "volume_per_formula_unit_A3": 59.2, "mean_bond_A_and_coordination": {"Sr": [2.743, 11.7], "Ti": [1.949, 5.9]}, "framework's_bonds": {"ideal": 24, "lost": 0, "new": 0}, "largest_shift_from_an_ideal_site_A": 0.13, "HSE06_gap_eV": 3.49}, "perovskite CaHfO₃": {"space_group": "Pnma", "a_b_c_A": [3.98, 3.98, 3.971], "volume_per_formula_unit_A3": 62.87, "mean_bond_A_and_coordination": {"Ca": [2.443, 6.4], "Hf": [2.079, 6.0]}, "framework's_bonds": {"ideal": 24, "lost": 0, "new": 0}, "largest_shift_from_an_ideal_site_A": 0.62, "HSE06_gap_eV": 6.17}}, "run_times": ["a search with the learned potential PET-MAD, 3 runs (20 to 40 atoms): 56 to 192 s each on 16 vCPUs (AMD EPYC, Intel Xeon).", "PBEsol permittivity and Born charges by perturbation theory in Quantum ESPRESSO (40 atoms): 3,188 s on 32 vCPUs (AMD EPYC).", "PBEsol forces on displaced atoms in Quantum ESPRESSO, 3 runs (40 atoms): 536 to 694 s each on 32 vCPUs (AMD EPYC)."]}